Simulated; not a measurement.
{"solid": "ScBr3", "about": "A crystal that was tested as a rival to conductors in their atomic layer deposition. It may be unstable, or no solid at these temperatures. It was relaxed from 2 structures of databases, of which the lowest goes on, with no shaking. At least one start is another compound's, with an element replaced. No other forms were searched, so this needn't be the lowest or the usual one.", "method": "Plane-wave PAW DFT, with no Hubbard U or spin–orbit coupling. rev-vdW-DF2 made the structures, and the other functionals are single points on those. Each energy had a search for lower electronic states, and is extrapolated to no smearing. optB88-vdW is close kin to rev-vdW-DF2, so their agreement shows little, and RPBE has no dispersion, which leaves layered and molecular crystals strained or unbound. Every functional's thermal terms come from rev-vdW-DF2's harmonic phonons (by phonopy), at a fixed volume, with no electronic, magnetic or configurational entropy. Melting, sublimation and other changes of phase are ignored.", "lab_check": "This sort of solid hasn't been checked against measurements here.", "formation_in_eV_an_atom": {"from": "solid Sc and Br₂ as an ideal gas at 1 bar", "static_energy": {"rev-vdW-DF2": -1.998, "r²SCAN+rVV10": -2.192, "optB88-vdW": -2.082, "RPBE": -1.715}, "agreement_on_that": "The methods agree on the sign, and range over 0.48 eV an atom, or 24% of their mean.", "enthalpy_at_298_K": {"rev-vdW-DF2": -1.983, "r²SCAN+rVV10": -2.177, "optB88-vdW": -2.067, "RPBE": -1.699}, "free_energy_at_200_°C": {"rev-vdW-DF2": -1.697, "r²SCAN+rVV10": -1.89, "optB88-vdW": -1.78, "RPBE": -1.413}, "free_energy_at_300_°C": {"rev-vdW-DF2": -1.639, "r²SCAN+rVV10": -1.832, "optB88-vdW": -1.722, "RPBE": -1.355}, "free_energy_at_400_°C": {"rev-vdW-DF2": -1.581, "r²SCAN+rVV10": -1.774, "optB88-vdW": -1.665, "RPBE": -1.297}}, "in_rev-vdW-DF2": {"space_group": "R-3 (148)", "volume_in_Å³_an_atom": 30.38, "shortest_distances_in_Å": {"Br–Sc": 2.653}, "structure": {"cell": {"a_Å": 7.382, "b_Å": 7.382, "c_Å": 7.382, "alpha": 53.761, "beta": 53.761, "gamma": 53.761}, "fractional_positions": "Sc 0.6664 0.6664 0.6664; Sc 0.3336 0.3336 0.3336; Br 0.2696 0.9198 0.5681; Br 0.9198 0.5681 0.2697; Br 0.4319 0.7304 0.0802; Br 0.0802 0.4319 0.7304; Br 0.7304 0.0802 0.4319; Br 0.5681 0.2696 0.9198"}, "other_forms": [{"space_group": "C2/m (12)", "higher_by_eV_an_atom": 0.002}], "phonons": {"atoms_in_the_supercell": 32, "highest_in_cm⁻¹_with_no_LO–TO_splitting": 291, "zero_point_energy_in_eV_an_atom": 0.024, "entropy_at_298_K_in_J/K_a_mole_of_formula_units": 167.0}}, "Kohn–Sham_gap_in_eV_on_the_k-mesh,_which_can_miss_the_band_edges_or_a_crossing": {"rev-vdW-DF2": 2.85, "r²SCAN+rVV10": 3.3, "optB88-vdW": 2.85, "RPBE": 2.97}, "doubts": ["Some of these results are doubtful; see the notes after them."], "notes_on_the_results": {"doubts": ["0.3% of its modes are imaginary, down to 32i cm⁻¹, so either this structure would distort or the supercell or its k-mesh is too small. They count as 50 cm⁻¹, which makes its entropy doubtful.", "r²SCAN+rVV10's value counts from a magnetic state of Sc, which has no moment in rev-vdW-DF2."]}, "run_times": ["rev-vdW-DF2 relaxation of a crystal, 2 runs (8 atoms): 9 to 10 s each on 16 vCPUs (AMD EPYC).", "rev-vdW-DF2 single point, with a search for lower electronic states, 2 runs (8 atoms): 7 to 9 s each on 16 vCPUs (AMD EPYC).", "r²SCAN+rVV10 single point, with a search for lower electronic states (8 atoms): 12 s on 16 vCPUs (AMD EPYC).", "optB88-vdW single point, with a search for lower electronic states (8 atoms): 9 s on 16 vCPUs (AMD EPYC).", "RPBE single point, with a search for lower electronic states (8 atoms): 8 s on 16 vCPUs (AMD EPYC).", "rev-vdW-DF2 forces for phonopy's finite displacements, in the DFT code (32 atoms): 86 s on 16 vCPUs (AMD EPYC)."]}